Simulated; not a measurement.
{"series": "Adsorption of NiCp2 on bare oxides", "what_changes": "the oxide", "about": "These values are gathered from the members' own records, and the series may have further members that aren't given here. A pair of members is compared in the methods that have both. The methods disagree on it if two put it in opposite orders, each by more than any stated margin, and it's otherwise too close to tell if one is within that margin. Signs are counted likewise. A percentage is null where the mean size is within the margin. Agreement between methods doesn't show that they're right.", "quantities": [{"quantity": "adsorption energy, in eV", "methods_and_checks": ["Plane-wave PAW DFT, with one adsorbate in a periodic slab's cell. A learned potential proposed the poses, r²SCAN+rVV10 relaxed the best, and the other functionals took its lowest structure, which they relaxed again on metals and left as it was elsewhere, so another form may be lower in them. Each value is for the lowest structure found in which the adsorbate stays whole, counted from the clean slab and the free adsorbate, and is negative for binding. A member that reacted in every start, or in effect in its lowest structure, is missing. Reactions weren't searched for and no barrier was calculated, so a member with no remark on a lower product may be only metastable too. Members can also differ in their cell, as each one's coverage shows, and unlike surfaces in their slab's thickness and in how fully they're ended."], "members": [{"member": "bare α-Al₂O₃(0001)", "note": "0.7 per nm²; Ni bonded to the surface's O at 2.00 Å, with 7 Ni–C bonds much stretched; its class is unchecked against measurements; its own record has a doubt", "r²SCAN+rVV10": -2.17, "rev-vdW-DF2": -1.51, "RPBE-D3": -1.84, "HSE06-D3": -2.56, "ωB97M-V": -2.23}, {"member": "bare anatase TiO₂(101)", "note": "0.9 per nm²; C bonded to the surface's Ti at 2.72 Å; its class is unchecked against measurements; its own record has a doubt", "r²SCAN+rVV10": -0.76, "rev-vdW-DF2": -0.66, "RPBE-D3": -0.7, "HSE06-D3": -0.82}, {"member": "bare monoclinic ZrO₂(-111)", "note": "0.8 per nm²; C partly bonded to the surface's Zr at 2.99 Å; its class is unchecked against measurements", "r²SCAN+rVV10": -1.02, "rev-vdW-DF2": -0.83, "RPBE-D3": -0.82, "HSE06-D3": -1.1, "ωB97M-V": -1.09}, {"member": "bare monoclinic HfO₂(-111)", "note": "0.8 per nm²; C partly bonded to the surface's Hf at 2.93 Å; its class is unchecked against measurements", "r²SCAN+rVV10": -1.05, "rev-vdW-DF2": -0.84, "RPBE-D3": -0.82, "HSE06-D3": -1.12, "ωB97M-V": -1.11}], "agreement": {"margin": 0.05, "all methods": {"on_each_member's_sign": {"agree": 4, "disagree": 0}, "on_each_pair's_order": {"agree": 5, "disagree": 0, "too_close_to_tell": 1}}, "rev-vdW-DF2 against r²SCAN+rVV10": {"on_each_member's_sign": {"agree": 4, "disagree": 0}, "on_each_pair's_order": {"agree": 5, "disagree": 0, "too_close_to_tell": 1}, "mean_difference": 0.29, "mean_absolute_difference_as_percent_of_the_mean_size": 23.2, "mean_absolute_difference_in_changes_between_members_as_percent_of_their_mean_size": 39.9}, "RPBE-D3 against r²SCAN+rVV10": {"on_each_member's_sign": {"agree": 4, "disagree": 0}, "on_each_pair's_order": {"agree": 5, "disagree": 0, "too_close_to_tell": 1}, "mean_difference": 0.205, "mean_absolute_difference_as_percent_of_the_mean_size": 16.4, "mean_absolute_difference_in_changes_between_members_as_percent_of_their_mean_size": 19.7}, "HSE06-D3 against r²SCAN+rVV10": {"on_each_member's_sign": {"agree": 4, "disagree": 0}, "on_each_pair's_order": {"agree": 5, "disagree": 0, "too_close_to_tell": 1}, "mean_difference": -0.15, "mean_absolute_difference_as_percent_of_the_mean_size": 12.0, "mean_absolute_difference_in_changes_between_members_as_percent_of_their_mean_size": 23.5}, "ωB97M-V against r²SCAN+rVV10": {"on_each_member's_sign": {"agree": 3, "disagree": 0}, "on_each_pair's_order": {"agree": 2, "disagree": 0, "too_close_to_tell": 1}, "mean_difference": -0.0633, "mean_absolute_difference_as_percent_of_the_mean_size": 4.5, "mean_absolute_difference_in_changes_between_members_as_percent_of_their_mean_size": 0.9}}}]}